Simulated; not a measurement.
{"series": "Wet etching of Ga(OH)₂(H₂O)–AsH₂ by H₂O₂, as an oxidant", "what_changes": "the number of explicit waters", "about": "These values are gathered from the members' own records, and the series may have further members that aren't given here. A pair of members is compared in the methods that have both. The methods disagree on it if two put it in opposite orders, each by more than any stated margin, and it's otherwise too close to tell if one is within that margin. Signs are counted likewise. A percentage is null where the mean size is within the margin. Agreement between methods doesn't show that they're right.", "quantities": [{"quantity": "the free-energy barrier at 25 °C, in kJ/mol, as the largest rise from the separate reactants, their complex or an intermediate", "methods_and_checks": ["Each cluster is a free molecule, whose name gives the bond that breaks after a dash, or as atoms 1 and 2 of its SMILES, and one step's rate isn't a film's etch rate. The functionals' values are def2-TZVPD single points by PySCF 2.15.1, in SMD water unless another continuum is named, on B3LYP-D4's structures, which a learned potential proposed, and with B3LYP-D4's vibrations. Any CCSD(T) is Psi4 1.11's DLPNO, with MP2's correction to the basis limit and ωB97M-V's solvation. The separate reactants are the cluster alone, and the etchant with its waters, each at 1 mol/L but for water, which is pure. Every method's barrier is along the path whose top is the lowest found by ωB97M-V, though it may start from a minimum beside that path, and every method's highest free energy is on that same path, which needn't be the lowest by the other methods. These calculations missed their check against measurements. ωB97M-V's barriers are 13 kJ/mol (17%) off on average for molecules in water, and order 49 of 53 clearly different pairs rightly, but its differences are about as far off as the measured ones are large. Against films' etch rates it's 27 kJ/mol (30%) off for Si, Ge and their compounds, and 44 (54%) too low for metals' oxides. It orders only 24 of 35 clear pairs of films rightly, and wrongly makes nitride faster than silica in dilute HF, and Ge slower than Si in H₂O₂.", "A metal starts with at most four neighbours here, fewer than it has in many solids, and so may react far more easily than its film. Its levels include its uptake of water, which is taken to be fast, so they aren't like for like with a nonmetal's. It can take up only the case's own few waters, which it shares with any second metal, so it may still have too few.", "In our oxidations by peroxides, ωB97M-V is on average 14 kJ/mol (about 12% of the barrier) above CCSD(T) at 100 highest saddles whose O–O is over 1.7 Å, by up to 49, but on average level with it at 292 shorter ones. So a barrier with a long O–O is probably too high, and its choice between two mechanisms with unlike O–O lengths is unreliable.", "The products' complex is the lowest oxidised form that was found, which may lie further steps beyond the last saddle."], "members": [{"member": "no further water molecules", "note": "Oxidation in several steps. Its record lists a doubt.", "ωB97M-V": 125.6, "PBE0-D3(BJ)": 102.2, "r²SCAN-D4": 65.5, "LC-ωPBE-D3(BJ)": 145.8, "ωB97M-V in C-PCM": 123.9}, {"member": "1 further water molecule", "note": "Oxidation in several steps. Its record lists a doubt.", "ωB97M-V": 115.9, "PBE0-D3(BJ)": 98.1, "LC-ωPBE-D3(BJ)": 132.9, "ωB97M-V in C-PCM": 114.2}, {"member": "2 further water molecules", "note": "Oxidation in several steps. Its record lists a doubt.", "ωB97M-V": 117.4, "PBE0-D3(BJ)": 88.2, "r²SCAN-D4": 60.2, "LC-ωPBE-D3(BJ)": 134.3, "ωB97M-V in C-PCM": 110.1}, {"member": "3 further water molecules", "note": "Oxidation in several steps. Its record lists a doubt.", "ωB97M-V": 120.6, "PBE0-D3(BJ)": 102.6, "r²SCAN-D4": 63.1, "LC-ωPBE-D3(BJ)": 143.9, "CCSD(T)": 107.8, "ωB97M-V in C-PCM": 132.0}, {"member": "4 further water molecules", "note": "Oxidation in several steps.", "ωB97M-V": 109.5, "PBE0-D3(BJ)": 90.1, "r²SCAN-D4": 57.7, "LC-ωPBE-D3(BJ)": 127.1, "ωB97M-V in C-PCM": 121.6}, {"member": "6 further water molecules", "note": "Oxidation in several steps. Its record lists a doubt.", "ωB97M-V": 116.8, "PBE0-D3(BJ)": 99.1, "r²SCAN-D4": 54.7, "LC-ωPBE-D3(BJ)": 141.4, "ωB97M-V in C-PCM": 115.8}]}, {"quantity": "the path's highest free energy above the separate reactants at 25 °C, in kJ/mol", "methods_and_checks": ["Each cluster is a free molecule, whose name gives the bond that breaks after a dash, or as atoms 1 and 2 of its SMILES, and one step's rate isn't a film's etch rate. The functionals' values are def2-TZVPD single points by PySCF 2.15.1, in SMD water unless another continuum is named, on B3LYP-D4's structures, which a learned potential proposed, and with B3LYP-D4's vibrations. Any CCSD(T) is Psi4 1.11's DLPNO, with MP2's correction to the basis limit and ωB97M-V's solvation. The separate reactants are the cluster alone, and the etchant with its waters, each at 1 mol/L but for water, which is pure. Every method's barrier is along the path whose top is the lowest found by ωB97M-V, though it may start from a minimum beside that path, and every method's highest free energy is on that same path, which needn't be the lowest by the other methods. These calculations missed their check against measurements. ωB97M-V's barriers are 13 kJ/mol (17%) off on average for molecules in water, and order 49 of 53 clearly different pairs rightly, but its differences are about as far off as the measured ones are large. Against films' etch rates it's 27 kJ/mol (30%) off for Si, Ge and their compounds, and 44 (54%) too low for metals' oxides. It orders only 24 of 35 clear pairs of films rightly, and wrongly makes nitride faster than silica in dilute HF, and Ge slower than Si in H₂O₂.", "A metal starts with at most four neighbours here, fewer than it has in many solids, and so may react far more easily than its film. Its levels include its uptake of water, which is taken to be fast, so they aren't like for like with a nonmetal's. It can take up only the case's own few waters, which it shares with any second metal, so it may still have too few.", "In our oxidations by peroxides, ωB97M-V is on average 14 kJ/mol (about 12% of the barrier) above CCSD(T) at 100 highest saddles whose O–O is over 1.7 Å, by up to 49, but on average level with it at 292 shorter ones. So a barrier with a long O–O is probably too high, and its choice between two mechanisms with unlike O–O lengths is unreliable.", "The products' complex is the lowest oxidised form that was found, which may lie further steps beyond the last saddle."], "members": [{"member": "no further water molecules", "ωB97M-V": 125.6, "PBE0-D3(BJ)": 102.2, "r²SCAN-D4": 65.5, "LC-ωPBE-D3(BJ)": 145.8, "ωB97M-V in C-PCM": 123.9}, {"member": "1 further water molecule", "ωB97M-V": 115.9, "PBE0-D3(BJ)": 97.3, "LC-ωPBE-D3(BJ)": 132.9, "ωB97M-V in C-PCM": 114.2}, {"member": "2 further water molecules", "ωB97M-V": 117.4, "PBE0-D3(BJ)": 86.5, "r²SCAN-D4": 53.1, "LC-ωPBE-D3(BJ)": 134.3, "ωB97M-V in C-PCM": 110.1}, {"member": "3 further water molecules", "ωB97M-V": 118.8, "PBE0-D3(BJ)": 90.2, "r²SCAN-D4": 47.1, "LC-ωPBE-D3(BJ)": 140.7, "CCSD(T)": 107.8, "ωB97M-V in C-PCM": 120.3}, {"member": "4 further water molecules", "ωB97M-V": 105.8, "PBE0-D3(BJ)": 75.8, "r²SCAN-D4": 41.6, "LC-ωPBE-D3(BJ)": 121.0, "ωB97M-V in C-PCM": 109.9}, {"member": "6 further water molecules", "ωB97M-V": 108.1, "PBE0-D3(BJ)": 80.4, "r²SCAN-D4": 33.3, "LC-ωPBE-D3(BJ)": 130.2, "ωB97M-V in C-PCM": 99.6}]}]}